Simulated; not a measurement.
{"material": "P6₃/mcm Nb₅N₆(0001) on P2₁2₁2₁ GeF₂(101)", "family": "metals on semiconductors and insulators", "design": {"substrate": "GeF2", "film": "Nb5N6", "fit": 1}, "method": "One abrupt interface between two stoichiometric slabs in vacuum, at 0 K, with the film strained to the substrate. Indices are on the axes of each space group's standard setting. Each crystal was relaxed beforehand in r²SCAN+rVV10 in VASP. The learned potential PET-MAD ranked its faces and endings, and with D3 chose the arrangement, and but for magnetic metals and some other magnets set the film's thinning and inner displacements and each slab's far face, which DFT holds as they are. r²SCAN+rVV10 in our DFT code (PAW, 480 eV, dipole correction) relaxed up to 6 Å on each side of the interface, and the same atoms of each slab alone, for up to three pairs of endings. The values are those of the pair with the highest work of separation less the cost of its two cuts, which is the potential's less what the bare slabs gain in DFT. Band edges are those of the unstrained bulk crystals in HSE06, plus any spin–orbit shift from r²SCAN in VASP, lined up by the atoms' potentials in each slab's middle, and followed to the interface along any field there.", "check_against_measurements": {"summary": "The barriers were compared with published measurements on 249 pairs, whatever face was measured and with a pair's two barriers related by its measured gap, and were 0.45 eV off for electrons and 0.53 for holes (root mean square), with the largest misses on wide gaps. Their differences between two substrates under one metal beat predicting none, though for electrons only narrowly without the gaps of over 5 eV, but those between two metals on one substrate didn't: they were 0.44 eV off against 0.38, though 70% of those measured at 0.2 eV or more had the right sign. The works were compared with those of 62 pairs, mostly from liquid drops on ceramics or glass and then raised by 28% (the median by which the solid metals' calculated surface energies exceed their liquids' measured surface tensions), and were 0.76 J/m² too high on average, most of all on nitrides, SiC and diamond, and their differences were worse than predicting none (1.04 against 0.54 J/m²). The dipole is unchecked. Where two metals' barriers were calculated to differ by 0.65 eV or more, the measured difference was typically a third of that, so a ranking of metals is the calculation's, and may not hold in real contacts. The 25 electron barriers that were calculated at 0.6 eV or less, with 1.5 eV or more for holes, were 0.5 eV too low on average. About a fifth of the library was added after this comparison: most of its magnets, ordered alloys and semimetals, every crystal of over 24 atoms, and those with Pr, Nd or a noble gas. Eleven electron barriers with those metals, seven of them Cr's, were then 0.77 eV off, or 0.43 without Cr on BN, which was 2.2 eV too low. Three more were stopped unfinished.", "properties": {"electron barrier": {"bar": "missed, with an error in a change of substrate of 0.63 eV, against a bar of 0.40 and 1.31 for predicting no change", "least_change_taken_as_resolved": "0.65 eV"}, "hole barrier": {"bar": "missed, with an error in a change of substrate of 0.80 eV, against a bar of 0.40 and 1.71 for predicting no change", "least_change_taken_as_resolved": "0.8 eV"}}, "failed": {"a barrier's change between two metals on one substrate": "an error of 0.44 eV, against a bar of 0.40 and 0.38 for predicting no change", "work of separation": "an error in a change of 1.04 J/m², against a bar of 0.45 and 0.54 for predicting no change"}}, "known_limit": "Against measurements of liquid metals on crystals with a gap, this method's works of separation did worse than predicting no change. They are those of ideal, clean faces, and can be many times the measured ones, above all on diamond, SiC and nitrides.", "warnings": ["Nothing tests how far the two crystals would react in time, or whether this interface could be grown. Other faces, endings or oxygen contents can give very different values."], "caution": "Some of these results are doubtful; see the notes after them.", "substrate": {"formula": "GeF2", "space_group": "P2_12_12_1", "lattice_lengths_A": [4.41, 5.09, 7.952], "face": "(101)", "cells_in_the_ending": 1, "outer_planes_before_relaxing": "GeF, F at 0.5 Å, GeF at 1.0 Å, F₂ at 1.5 Å", "on_the_relaxed_bare_face": "each element's outermost atom lies at a depth of 0.0 Å for Ge and 0.3 Å for F", "hse06_gap_eV": 5.14, "r2scan_rvv10_gap_without_spin_orbit_coupling_eV": 4.42, "spin_orbit_coupling_included": true, "bare_ionisation_energy_eV": 7.24, "bare_electron_affinity_eV": 2.1}, "film": {"formula": "Nb5N6", "space_group": "P6_3/mcm", "lattice_lengths_A": [5.2, 5.2, 10.387], "face": "(0001)", "cells_in_the_ending": 1, "outer_planes_before_relaxing": "Nb, N₃ at 1.3 Å, Nb₃ at 2.6 Å (the cut goes through a plane of Nb₂, and leaves it partly filled, with Nb)", "on_the_relaxed_bare_face": "each element's outermost atom lies at a depth of 0.0 Å for Nb and 0.9 Å for N", "note": "The lattice lengths are the unstrained crystal's, and the bare levels the strained film's.", "bare_work_function_eV": 3.52}, "fit": "2 cells of Nb₅N₆(0001) on 1 of GeF₂(101), with [11-20] along [010], in 46.3 Å² and 126 atoms; the film is strained by +1.0% and −2.1% in the plane and +0.6% along its normal", "values": {"electron_barrier_eV": 1.82, "hole_barrier_eV": 3.32, "work_of_separation_J_per_m2": 1.75, "shortest_distance_across_A": 1.97, "interface_dipole_eV": -0.4}, "standard_errors": {}, "definitions": {"electron_barrier_eV": "The substrate's conduction edge less the Fermi level.", "hole_barrier_eV": "The Fermi level less the substrate's valence edge.", "work_of_separation_J_per_m2": "The energy to part the interface into two relaxed slabs, with the film still strained.", "shortest_distance_across_A": "The shortest distance between an atom of the substrate and one of the film.", "interface_dipole_eV": "How far joining raises the film's levels against the substrate's, from where a common vacuum level puts them."}, "search": ["the learned potential PET-MAD, with D3's dispersion, relaxed 32 placings, and has a work of separation of 2.09 J/m² for this one", "GeF₂ ends, before relaxing and in one cell of its face, in GeF, F at 0.5 Å, GeF at 1.0 Å, F₂ at 1.5 Å", "Nb₅N₆ ends, before relaxing and in one cell of its face, in Nb, N₃ at 1.3 Å, Nb₃ at 2.6 Å (the cut goes through a plane of Nb₂, and leaves it partly filled, with Nb)"], "other_endings": [], "bonding": "shortest distance across 1.97 Å (Nb–F, the film's atom first); contacts within 1.17 times their covalent radii and 0.7 Å of both atoms' shortest: Nb–F 8.6 per nm² at 1.97–2.24 Å, N–Ge 4.3 per nm² at 2.00–2.12 Å, Nb–Ge 2.2 per nm² at 2.66 Å", "structure": {"cell_A": [[5.09, 0.0, 0.0], [0.0, 9.093, 0.0], [0.0, 0.0, 50.4]], "symbols": "Ge F F Ge F F F F Ge F F Ge Ge F F Ge F F F F Ge F F Ge Ge F F Ge F F F F Ge F F Ge Ge F F Ge F F F F Ge F F Ge Ge F F Ge F F F F Ge F F Ge Nb N N N Nb Nb Nb N N N Nb Nb N N N Nb Nb Nb N N N Nb Nb N N N Nb Nb Nb N N N Nb Nb N N N Nb Nb Nb N N N Nb Nb N N N Nb Nb Nb N N N Nb Nb N N N Nb Nb Nb N N N Nb", "substrate_atoms": 60, "positions_from_the_learned_potential_A": [[0.01, 3.52, 7.59], [4.62, 0.71, 7.85], [0.48, 5.23, 8.0], [2.62, 6.54, 8.48], [1.38, 7.96, 8.5], [1.41, 2.87, 8.7], [3.95, 3.51, 9.19], [3.94, 7.74, 9.41], [0.08, 0.15, 9.44], [2.95, 1.25, 10.15], [2.13, 6.02, 10.15], [2.57, 2.97, 10.47], [0.0, 5.76, 11.58], [4.62, 2.81, 11.82], [0.43, 7.47, 12.06], [2.53, 8.63, 12.54], [1.37, 1.02, 12.62], [1.2, 5.09, 12.9], [3.74, 5.88, 13.18], [3.9, 0.85, 13.45], [5.05, 2.35, 13.55], [3.02, 3.44, 13.97], [2.07, 8.16, 14.28], [2.58, 5.17, 14.5], [0.04, 7.94, 15.43], [4.62, 4.95, 15.65], [0.47, 0.58, 15.97], [2.51, 1.67, 16.39], [1.35, 3.17, 16.49], [1.2, 7.23, 16.76], [3.74, 8.02, 17.03], [3.9, 2.99, 17.3], [5.05, 4.49, 17.4], [3.02, 5.58, 17.83], [2.07, 1.2, 18.14], [2.58, 7.3, 18.36], [0.04, 0.99, 19.29], [4.62, 7.09, 19.51], [0.47, 2.71, 19.82], [2.51, 3.8, 20.25], [1.35, 5.31, 20.35], [1.2, 0.28, 20.62], [3.75, 1.08, 21.04], [3.9, 5.16, 21.24], [0.02, 6.59, 21.23], [2.95, 7.79, 21.79], [2.03, 3.35, 21.96], [2.47, 0.4, 22.19], [0.89, 3.53, 24.15], [4.92, 8.33, 23.92], [1.46, 5.38, 23.81], [3.21, 6.07, 24.37], [2.29, 7.71, 24.53], [2.55, 3.21, 24.69], [0.56, 4.34, 26.05], [0.27, 7.05, 26.2], [0.79, 8.73, 25.37], [3.55, 0.55, 25.91], [2.67, 5.86, 26.2], [3.52, 3.8, 27.51], [3.57, 0.96, 42.81], [1.92, 0.95, 41.9], [4.4, 8.6, 41.9], [4.38, 2.42, 41.91], [2.7, 8.49, 40.55], [2.68, 2.51, 40.55], [0.21, 0.98, 40.54], [4.39, 2.47, 39.22], [1.89, 0.93, 39.23], [4.42, 8.57, 39.23], [1.02, 8.52, 37.95], [3.57, 0.97, 37.94], [2.76, 2.48, 36.66], [2.71, 8.58, 36.66], [0.17, 0.92, 36.66], [1.86, 1.0, 35.33], [4.47, 2.48, 35.33], [4.41, 8.51, 35.33], [2.71, 8.58, 33.99], [0.17, 0.92, 34.0], [2.75, 2.48, 33.99], [3.57, 0.98, 32.73], [1.02, 8.52, 32.71], [1.89, 0.93, 31.45], [4.42, 8.58, 31.44], [4.4, 2.48, 31.44], [2.7, 8.49, 30.13], [2.68, 2.5, 30.14], [0.21, 0.99, 30.13], [4.37, 2.44, 28.78], [1.91, 0.95, 28.78], [4.39, 8.59, 28.79], [3.54, 0.88, 27.81], [1.02, 5.5, 42.81], [4.46, 5.5, 41.9], [1.86, 4.05, 41.9], [1.83, 6.97, 41.91], [0.16, 3.94, 40.55], [0.13, 7.06, 40.55], [2.76, 5.52, 40.54], [1.85, 7.02, 39.22], [4.44, 5.48, 39.23], [1.87, 4.02, 39.23], [3.57, 3.97, 37.95], [1.03, 5.52, 37.94], [0.21, 7.02, 36.66], [0.17, 4.04, 36.66], [2.72, 5.46, 36.66], [4.41, 5.54, 35.33], [1.93, 7.02, 35.33], [1.86, 3.96, 35.33], [0.17, 4.04, 33.99], [2.72, 5.47, 34.0], [0.21, 7.02, 33.99], [1.02, 5.52, 32.72], [3.58, 3.98, 32.7], [4.44, 5.47, 31.4], [1.88, 4.04, 31.42], [1.82, 7.01, 31.44], [0.19, 3.96, 30.09], [0.13, 7.04, 30.1], [2.74, 5.53, 30.09], [1.84, 7.04, 28.76], [4.43, 5.41, 28.66], [1.92, 4.1, 28.69], [1.04, 5.67, 27.7]], "relaxed_positions_A": [[0.01, 3.52, 7.59], [4.62, 0.71, 7.85], [0.48, 5.23, 8.0], [2.62, 6.54, 8.48], [1.38, 7.96, 8.5], [1.41, 2.87, 8.7], [3.95, 3.51, 9.19], [3.94, 7.74, 9.41], [0.08, 0.15, 9.44], [2.95, 1.25, 10.15], [2.13, 6.02, 10.15], [2.57, 2.97, 10.47], [0.0, 5.76, 11.58], [4.62, 2.81, 11.82], [0.43, 7.47, 12.06], [2.53, 8.63, 12.54], [1.37, 1.02, 12.62], [1.2, 5.09, 12.9], [3.74, 5.88, 13.18], [3.9, 0.85, 13.45], [5.05, 2.35, 13.55], [3.02, 3.44, 13.97], [2.07, 8.16, 14.28], [2.58, 5.17, 14.5], [0.04, 7.94, 15.43], [4.62, 4.95, 15.65], [0.47, 0.58, 15.97], [2.51, 1.67, 16.39], [1.35, 3.17, 16.49], [1.2, 7.23, 16.76], [3.74, 8.02, 17.03], [3.9, 2.99, 17.3], [5.05, 4.49, 17.4], [3.02, 5.58, 17.83], [2.07, 1.2, 18.14], [2.58, 7.3, 18.36], [0.04, 0.99, 19.29], [4.62, 7.09, 19.51], [0.47, 2.71, 19.82], [2.51, 3.8, 20.25], [1.35, 5.31, 20.35], [1.2, 0.28, 20.62], [3.77, 1.08, 20.95], [3.89, 5.15, 21.22], [-0.0, 6.59, 21.24], [2.99, 7.78, 21.67], [2.04, 3.3, 21.92], [2.53, 0.38, 22.16], [0.8, 3.49, 24.2], [4.84, 8.41, 23.81], [1.39, 5.3, 23.79], [3.1, 6.07, 24.37], [2.13, 7.66, 24.32], [2.48, 3.06, 24.58], [0.64, 4.27, 26.04], [0.18, 7.03, 26.13], [0.64, 8.71, 25.33], [3.58, 0.14, 25.9], [2.6, 6.0, 26.17], [3.36, 3.43, 27.29], [3.55, 1.01, 42.78], [1.9, 1.0, 41.87], [4.38, 8.65, 41.87], [4.36, 2.48, 41.88], [2.68, 8.54, 40.52], [2.66, 2.56, 40.52], [0.19, 1.03, 40.51], [4.37, 2.52, 39.19], [1.87, 0.98, 39.2], [4.4, 8.62, 39.2], [1.0, 8.57, 37.92], [3.55, 1.03, 37.91], [2.74, 2.53, 36.63], [2.69, 8.64, 36.63], [0.15, 0.97, 36.63], [1.84, 1.05, 35.3], [4.45, 2.53, 35.3], [4.39, 8.56, 35.3], [2.7, 8.64, 33.96], [0.15, 0.97, 33.97], [2.74, 2.53, 33.96], [3.56, 1.06, 32.68], [1.02, 8.57, 32.7], [1.87, 1.01, 31.43], [4.41, 8.64, 31.45], [4.39, 2.52, 31.41], [2.69, 8.51, 30.14], [2.66, 2.54, 30.1], [0.18, 1.03, 30.09], [4.35, 2.46, 28.73], [1.85, 0.94, 28.78], [4.4, 8.62, 28.84], [3.42, 0.81, 27.74], [1.0, 5.56, 42.78], [4.44, 5.55, 41.87], [1.84, 4.11, 41.87], [1.81, 7.02, 41.88], [0.14, 3.99, 40.52], [0.11, 7.11, 40.52], [2.74, 5.58, 40.51], [1.83, 7.07, 39.19], [4.42, 5.53, 39.2], [1.85, 4.08, 39.2], [3.55, 4.03, 37.92], [1.01, 5.57, 37.91], [0.19, 7.08, 36.63], [0.15, 4.09, 36.63], [2.7, 5.52, 36.63], [4.39, 5.59, 35.3], [1.91, 7.08, 35.3], [1.84, 4.01, 35.3], [0.15, 4.09, 33.96], [2.7, 5.52, 33.97], [0.19, 7.08, 33.96], [1.02, 5.61, 32.68], [3.57, 4.02, 32.69], [4.44, 5.52, 31.41], [1.87, 4.08, 31.41], [1.85, 7.04, 31.43], [0.18, 3.99, 30.08], [0.12, 7.11, 30.11], [2.77, 5.57, 30.08], [1.82, 7.04, 28.78], [4.47, 5.56, 28.74], [1.91, 4.14, 28.67], [0.99, 5.67, 27.7]], "largest_force_eV_per_A": 0.07}, "notes_on_the_results": {"warnings": ["The joined cell has rearranged, moving an atom of F in GeF₂ by 2.6 Å, and another search could end elsewhere.", "The crystals have begun to react or mix, and the values include that. These atoms have lost at least half of their shortest bonds to their own crystal, and are bonded to the other: 2 F of GeF₂ (from Ge to Nb) and 1 Ge of GeF₂ (from F to N)."]}, "run_times": ["structure search with the learned potential PET-MAD and D3 (126 atoms): 395 s on 16 vCPUs (AMD EPYC).", "r²SCAN+rVV10 potentials and edges of a bulk crystal in our DFT code (12 atoms): 6 s on 16 vCPUs (AMD EPYC).", "HSE06 band edges of a bulk crystal in our DFT code (12 atoms): 11 s on 16 vCPUs (AMD EPYC).", "r²SCAN+rVV10 relaxation of a slab in our DFT code, 2 runs (60 to 126 atoms): 49 to 971 s each on 16 vCPUs (AMD EPYC, Intel Xeon).", "r²SCAN+rVV10 single point of a slab in our DFT code, 2 runs (60 to 126 atoms): 69 to 330 s each on 16 vCPUs (Intel Xeon).", "r²SCAN+rVV10 relaxation of a slab in our DFT code (66 atoms): 172 s on 16 vCPUs (AMD EPYC).", "r²SCAN+rVV10 single point of a slab in our DFT code (66 atoms): 307 s on 16 vCPUs (Intel Xeon)."]}